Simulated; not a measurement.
{"reaction": "PtCl2(CO)2 + CH4 → PtH(CH3)Cl2(CO)2", "what": "Oxidative addition in the gas: the metal inserts into the C–H bond of CH4.", "about": "One reaction of two uncharged molecules in the gas. The first is a precursor for atomic layer or chemical vapour deposition, a fragment of one or the product of its earlier exchanges, and the other a co-reactant, etchant, by-product or radical that it may meet. Such reactions run where doses overlap, and are only analogues of those on a surface. The reaction was listed by rule, so the same pair may react faster in another way, and its molecules may never have been made. Each is taken as a monomer, though some, such as BH3 and many of Al's, dimerise. Formulas show which atoms are joined, and no multiple bonds.", "method": {"program": "PySCF 2.15.1, in Gaussian basis sets with density fitting. Elements beyond Kr have scalar-relativistic core potentials, and lighter ones no relativity.", "search": "The learned potential OrbMol-v2 searched each molecule's shapes, conformers and spins. It sought the path from random guesses with the bonds half made, and by drawing the free molecules together, and followed each saddle down on both sides. Isomers of one complex are taken to interconvert freely.", "structures": "The lowest few forms of each molecule and the lowest path's saddles were relaxed in ωB97X-D3(BJ), in def2-TZVP with def2-SVP on C and H. So were that path's intermediates, and the reactants' complex and the deepest one where the potential binds them by over 34 kJ/mol, in one whole spin. That functional also gave the harmonic vibrations (by finite differences), the dipoles, the Mayer bond orders and the Hirshfeld charges, whose free atoms are spherical, spin-restricted Hartree–Fock ones.", "energies": "Single points on those structures in def2-TZVPD, with no counterpoise correction. ωB97M-V is the main method, and each molecule has the spin that is lowest in it. Open shells are unrestricted, and so is a singlet saddle, pair's complex or molecule with a partly filled d shell, where ωB97X-D3(BJ) finds that lower. Those states were tested for stability only in that functional, from which the others start. The d⁰ molecules of Cr, Ru and Os were tested too, unless a doubt says otherwise, but are taken as open shells only where all four functionals prefer that by 8 kJ/mol or more, since exact exchange favours it. Other singlet molecules are restricted and untested. r²SCAN has no exact exchange, and usually puts barriers too low. Spin–orbit coupling is left out, but for the levels of free O, OH and halogen atoms, which are from separate first-order PBE0 runs in our DFT code.", "CCSD(T)": "On restricted Hartree–Fock orbitals with a frozen core, in def2-TZVPP, plus MP2's change on going to def2-QZVPP. It isn't extrapolated to a complete basis. Transition metals' outer s and p shells, and the d shells of Ga to Br and In to I, are correlated in these valence bases with no counterpoise correction, which overbinds their saddles and complexes (by up to 26 kJ/mol, or 39%, in a few tests in MP2).", "thermal_terms": "Ideal gases at 1 bar, of rigid rotors with unscaled harmonic vibrations, each in one conformer. The entropy of modes under about 100 cm⁻¹ is damped by Grimme's formula. All the methods share these terms.", "rates": "Transition-state theory from the free reactants over each saddle, with Eckart's tunnelling. That is in series with their meeting, as hard spheres 5 Å across, and with the products' parting, by detailed balance with such a meeting (or for a single product, with its falling apart at kT/h). They're forward rates, in the limit of high pressure, with any complex in a steady state. An error of 10 kJ/mol changes one eightfold at 300 °C. The shared entropies' error can be tenfold too, and isn't in the spread."}, "known_errors": ["Against measurements on small molecules, ωB97M-V missed three of our five marks. Its reaction enthalpies are off by 7 kJ/mol on average (8%) in 27 cases with no transition metal, which passed, and by 20 (24%) in 14 with one, which missed. Its 16 rates of abstraction are off threefold on average, which passed. Its 12 other rates are off twentyfold, and their changes between like cases by 106%, which missed. The worst are its only two of transition metals: Ti(NMe2)4 with NH3 is ten million times too slow, for no known reason, and Fe(CO)4 with H2, which changes spin, 20,000 times too fast. Its 20 activation energies are off by 7 kJ/mol (42%), which missed. In that order CCSD(T), which lacks that Ti case, is off by 6%, 16%, elevenfold, eightfold and 21%. Four more cases have no calculated rate. Nearly all the rates are of silanes and germanes, and none is of Mo, W, Ru, Rh or Ir, nor of an exchange between centres, a silylation, an addition to an oxo or a transfer of O.", "In 47 random cases with a rate, most of them small, a separate search from other random starts gave one over ten times higher in 1 (2%), by 300,000 times, and over ten times lower in 2.", "DFT refines only the potential's lowest saddle for a stage, unless that fails. "], "molecules": {"PtCl2(CO)2": {"spin": "singlet", "charges_e": ["Pt +0.33"], "dipole_D": 5.68, "symmetry_number": 2}, "CH4": {"spin": "singlet", "reacting_bonds": ["C–H 1.10 Å, order 1.00"], "dipole_D": 0.0, "symmetry_number": 12}, "PtH(CH3)Cl2(CO)2": {"spin": "singlet", "reacting_bonds": ["Pt–C 2.06 Å, order 0.88", "Pt–H 1.54 Å, order 0.84"], "charges_e": ["Pt +0.42"], "dipole_D": 2.11, "symmetry_number": 1}}, "the_parted_bond_in_the_product": "C–H 2.44 Å, order 0.06", "reaction_enthalpy_at_298_K_kJ_mol": {"ωB97M-V": 135.1, "PW6B95-D3(BJ)": 154.9, "PBE0-D3(BJ)": 149.9, "r²SCAN-D4": 151.9, "CCSD(T)": 131.0, "range": "23.9 kJ/mol, 17% of their mean size", "signs": "agree"}, "of_which_zero_point_kJ_mol": 1.5, "reaction_entropy_at_298_K_J_mol_K": -116.4, "ωB97M-V_reaction_free_energy_at_1_bar_kJ_mol": {"100 °C": 179.2, "200 °C": 191.6, "300 °C": 203.9, "400 °C": 216.0}, "paths": [{"whole_spin": "singlet", "tries": 192, "path": "The lowest found. A lower one may exist.", "stages": [{"saddle_between": "the reactants' complex and the product, by descents in DFT", "imaginary_mode_cm-1": "917i", "enthalpy_over_the_free_reactants_at_298_K_kJ_mol": {"ωB97M-V": 213.9, "PW6B95-D3(BJ)": 226.7, "PBE0-D3(BJ)": 214.5, "r²SCAN-D4": 212.9, "CCSD(T)": 211.2, "range": "15.5 kJ/mol, 7% of their mean size", "signs": "agree"}, "of_which_zero_point_kJ_mol": -3.2, "entropy_at_298_K_J_mol_K": -121.2, "parting": ["C–H 1.45 Å, order 0.44"], "forming": ["Pt–C 2.19 Å, order 0.55", "Pt–H 1.62 Å, order 0.54"], "charge_on_the_first_reactants_atoms_e": -0.08, "structure_Å": "Pt 0.00 0.00 0.00; C -1.96 -0.18 -0.48; O -3.07 -0.24 -0.64; C 0.55 0.85 -1.62; O 0.90 1.39 -2.55; Cl -0.31 2.40 0.65; Cl -0.60 -0.89 2.03; C 2.07 -0.38 0.60; H 2.82 -0.24 -0.19; H 2.07 0.48 1.29; H 2.29 -1.28 1.19; H 1.08 -1.20 -0.07"}]}], "rates": {"°C": [100, 200, 300, 400], "log10_rate_constant_cm3_per_molecule_and_s": {"ωB97M-V": [-42.5, -36.1, -31.9, -29.0], "PW6B95-D3(BJ)": [-44.3, -37.5, -33.1, -29.9], "PBE0-D3(BJ)": [-42.6, -36.2, -32.0, -29.0], "r²SCAN-D4": [-42.4, -36.0, -31.8, -28.9], "CCSD(T)": [-42.1, -35.8, -31.7, -28.7], "range": [2.2, 1.7, 1.4, 1.2]}, "ωB97M-V_log10_chance_per_collision": [-33.2, -26.9, -22.8, -19.8], "ωB97M-V_limited_at_300_°C_by": "a saddle", "ωB97M-V_tunnelling_factor_at_the_highest_saddle": [1.8, 1.4, 1.3, 1.2]}, "doubts": ["A single product has to lose its energy in collisions, so at a reactor's low pressure the rate can be far lower, or the product may fall apart in another way."], "run_times": ["search over shapes, conformers and spins, with the learned potential OrbMol-v2, 3 runs (5 to 12 atoms): 9 to 56 s each on 4 vCPUs (AMD EPYC, Intel Xeon).", "ωB97X-D3(BJ) relaxations and vibrations, and single points in four functionals, in PySCF (7 atoms): 2,332 s on 16 vCPUs (AMD EPYC).", "ωB97X-D3(BJ) relaxations and vibrations, and single points in four functionals, in PySCF (5 atoms): 15 s on 4 vCPUs (AMD EPYC).", "ωB97X-D3(BJ) relaxations and vibrations, and single points in four functionals, in PySCF (12 atoms): 2,072 s on 8 vCPUs (AMD EPYC).", "search for a reaction's path, with the learned potential OrbMol-v2, 2 runs (12 atoms): 222 to 299 s each on 16 vCPUs (AMD EPYC, Intel Xeon).", "ωB97X-D3(BJ) saddle search and vibrations, and single points in four functionals, in PySCF (12 atoms): 2,077 s on 8 vCPUs (AMD EPYC).", "CCSD(T) in a triple-zeta basis, and MP2 in that and a quadruple-zeta one, in PySCF, 3 runs (7 to 12 atoms): 822 to 4,323 s each on 16 vCPUs (AMD EPYC).", "CCSD(T) in a triple-zeta basis, and MP2 in that and a quadruple-zeta one, in PySCF (5 atoms): 7 s on 4 vCPUs (AMD EPYC)."]}